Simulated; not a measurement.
{"series": "The slip by 1/6[1 1 -2] on (1 1 1) in fcc Au, by normal strain", "what_changes": "the normal strain", "about": "These values are gathered from the members' own records, and the series may have further members that aren't given here. A pair of members is compared in the methods that have both. The methods disagree on it if two put it in opposite orders, each by more than any stated margin, and it's otherwise too close to tell if one is within that margin. Signs are counted likewise. A percentage is null where the mean size is within the margin. Agreement between methods doesn't show that they're right.", "quantities": [{"quantity": "the highest energy on the straight path, in mJ/m²", "methods_and_checks": [{"for": ["−3% of normal strain", "+3% of normal strain"], "about": "r²SCAN relaxed a member in the DFT code, with plane waves and PAW, and any other functional is a single point on that structure, scaled to its own volume but for HSE06 and TASK. The strain lies along the normal, with the plane's lattice held. Every functional's energy is at r²SCAN's constant normal stress, and counts the work done against that, which is most of the strain's effect, so their agreement on it says little. The energy of slip hasn't been checked against measurements. The effect of strain or of carriers hasn't been checked against measurements."}, {"for": ["none"], "about": "r²SCAN relaxed a member in the DFT code, with plane waves and PAW, and any other functional is a single point on that structure, scaled to its own volume but for HSE06 and TASK. The energy of slip hasn't been checked against measurements."}], "members": [{"member": "−3% of normal strain", "r2SCAN": 138.0, "PBEsol": 151.0, "RPBE": 128.0, "LDA": 153.0}, {"member": "none", "r2SCAN": 76.1, "PBEsol": 91.4, "RPBE": 66.1, "LDA": 92.7}, {"member": "+3% of normal strain", "r2SCAN": 33.7, "PBEsol": 51.9, "RPBE": 23.8, "LDA": 53.8}], "agreement": {"margin": 5.0, "all methods": {"on_each_member's_sign": {"agree": 3, "disagree": 0}, "on_each_pair's_order": {"agree": 3, "disagree": 0}}, "PBEsol against r2SCAN": {"on_each_member's_sign": {"agree": 3, "disagree": 0}, "on_each_pair's_order": {"agree": 3, "disagree": 0}, "mean_difference": 15.5, "mean_absolute_difference_as_percent_of_the_mean_size": 18.8, "mean_absolute_difference_in_changes_between_members_as_percent_of_their_mean_size": 5.0}, "RPBE against r2SCAN": {"on_each_member's_sign": {"agree": 3, "disagree": 0}, "on_each_pair's_order": {"agree": 3, "disagree": 0}, "mean_difference": -9.97, "mean_absolute_difference_as_percent_of_the_mean_size": 12.1, "mean_absolute_difference_in_changes_between_members_as_percent_of_their_mean_size": 0.1}, "LDA against r2SCAN": {"on_each_member's_sign": {"agree": 3, "disagree": 0}, "on_each_pair's_order": {"agree": 3, "disagree": 0}, "mean_difference": 17.2, "mean_absolute_difference_as_percent_of_the_mean_size": 20.9, "mean_absolute_difference_in_changes_between_members_as_percent_of_their_mean_size": 4.9}}}]}